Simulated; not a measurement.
{"property": "migration barrier, by several methods", "host": "InP", "host_structure": "zinc-blende", "defect": "interstitial Li", "charge": 1, "unpaired_electrons": 0, "definition": "The highest point of the lowest path that was found on which the guest can travel without end in at least one direction, counted from the defect's lowest form (a form is a relaxed local minimum), at a fixed charge and spin. As for diffusion in equilibrium, the path needn't pass through that form, though a guest that starts there has to get out of it first. The guest may take a host atom's site while that atom stays beside it (within 3.3 Å for the lowest form, unless the path has a lower one, and about 4.7 Å on the way, or 0.3 Å more in the larger cell). It leaves out the energy to form the defect, and any trapping at others. That path is r²SCAN's, for travel in all three dimensions. Only this charge was tried. It needn't be the stable one at a given Fermi level.", "in_every_method": "The structures are r²SCAN's, in fixed supercells on the host's r²SCAN lattice, and the other methods' values are at those. A method shares the doubts of those that it builds on. There is no zero-point, thermal or spin–orbit term, and the two functionals have no added dispersion term. The values are for supercells with no spin polarisation, and a state with opposite moments on two parts of the defect can be lower. A charged cell has a uniform background, and no correction, which would nearly cancel in a barrier.", "check_against_measurements": "The measured barriers were of guests and vacancies, mostly in silicon, all under 2.1 eV, and none of a halogen. RPA+ and CCSD(T) came no nearer than r²SCAN. The search can miss a lower form or path, which no later method would mend, and a measured barrier can include trapping or be along a harder direction.", "methods": [{"method": "r²SCAN", "program": "dft", "how": "Plane-wave PAW DFT, on the host's r²SCAN lattice, with the supercell fixed and all atoms free. Forms were relaxed from many starts and joined by climbing-image elastic bands, in r²SCAN at 420 eV, in 64 sites with 2×2×2 k-points. The search then went on from its low forms and hops in 216 sites with one mean-value k-point. In all it took 41 relaxations and 10 bands in r²SCAN. r²SCAN's barrier is from single points on the deciding structures, at 520 eV with 2×2×2 k-points. Those runs were made earlier, and aren't among the times below.", "known_error": "It missed 20 measured barriers in covalent semiconductors by 0.11 eV on average (at worst 0.75 too low).", "barrier_eV": 0.62}, {"method": "HSE06", "program": "dft", "how": "r²SCAN's value, plus the change from r²SCAN to HSE06 in self-consistent single points, in 64 sites at 520 eV with 2×2×2 k-points.", "known_error": "It missed 20 measured barriers in covalent semiconductors by 0.14 eV on average (at worst 0.76 too low).", "barrier_eV": 0.62}, {"method": "RPA+ on r²SCAN's orbitals", "program": "dft", "how": "r²SCAN's value, plus the change from r²SCAN to exact exchange with random-phase correlation and a local short-range correction, evaluated once on r²SCAN's orbitals. That is for the whole cell of 64 sites at 500 eV, without the cores' correlation, at the one k-point (½, ½, 0).", "known_error": "It missed 19 measured barriers in covalent semiconductors by 0.11 eV on average (at worst 0.78 too low). Another k-point moved its change by up to 0.24 eV in a test with a small gap, and by 0.03 or less in four others.", "barrier_eV": 0.62, "each_run_with_its_scf": ["21.4 minutes on 32 vCPUs, with 20 GiB", "17.1 minutes on 32 vCPUs, with 20 GiB"]}, {"method": "RPA+ on HSE06's orbitals", "program": "dft", "how": "HSE06's value, plus the change from HSE06 to exact exchange with random-phase correlation and a local short-range correction, evaluated once on HSE06's orbitals. That is for the whole cell of 64 sites at 500 eV, without the cores' correlation, at the one k-point (½, ½, 0).", "known_error": "It missed 20 measured barriers in covalent semiconductors by 0.11 eV on average (at worst 0.77 too low). Other k-points moved its change by up to 0.05 eV in five hops in Si and Ge.", "barrier_eV": 0.62, "each_run_with_its_scf": ["22.4 minutes on 32 vCPUs, with 27 GiB", "23.7 minutes on 32 vCPUs, with 27 GiB"]}, {"method": "CCSD(T) embedded in RPA+", "program": "dft", "how": "The value in RPA+ on HSE06's orbitals, plus the change when coupled cluster with singles, doubles and perturbative triples replaces it for 64 electrons on and around 1 Li, 4 P and 3 In, in the same cell and at the same k-point. It keeps about 8 to 11 virtual natural orbitals for each occupied one, with an MP2 correction for more. The rest of the crystal stays in RPA+.", "known_error": "It missed 20 measured barriers in covalent semiconductors by 0.11 eV on average (at worst 0.73 too low). A larger region or more virtual orbitals moved it by up to 0.03 eV in five simple closed-shell hops.", "doubts": ["Some of these results are doubtful; see the notes after them."], "barrier_eV": 0.6, "each_run_with_its_scf_and_rpa": ["72.7 minutes on 60 vCPUs, with 52 GiB", "73.3 minutes on 60 vCPUs, with 52 GiB"], "notes_on_the_results": {"doubts": ["The region's orbitals weren't clearly set apart from the rest in both structures, so the two regions may not be alike."]}}], "warnings_in_those_runs": {"correlation_precision": "With these settings, the correlated method runs partly below double precision."}, "structures": {"about": "r²SCAN's places in the smaller cell, in Å, of the atoms near the change, at the minimum and then at the saddle, where like atoms are paired by nearness. The saddle needn't lie beside the minimum, so the arrows needn't show a single hop, and an atom's periodic image may be nearer to the guest than the place that is shown. A star marks CCSD(T)'s region.", "unit_cell_ang": [[5.907, 0.0, 0.0], [0.0, 5.907, 0.0], [0.0, 0.0, 5.907]], "supercell_ang": [[0.0, 0.0, 11.814], [11.814, 0.0, 0.0], [0.0, 11.814, 0.0]], "atoms": ["Li* 0.00 0.00 0.00 → -0.93 -0.93 -0.92", "P* -1.46 -1.47 1.47 → -1.48 -1.48 1.44", "P* 1.47 -1.47 -1.46 → 1.44 -1.48 -1.47", "P* -1.47 1.47 -1.47 → -1.48 1.44 -1.47", "P* 1.47 1.47 1.47 → 1.48 1.48 1.48", "In* 0.00 -3.03 0.00 → 0.09 -3.14 0.10", "In* -3.03 0.00 0.01 → -3.13 0.09 0.10", "In* 0.00 0.00 -3.03 → 0.09 0.09 -3.13", "In 0.00 3.03 0.00 → 0.00 2.94 0.00", "In 3.03 0.00 0.00 → 2.94 0.00 0.00", "In 0.00 0.00 3.04 → 0.00 0.00 2.95"]}, "run_times": ["r²SCAN single point, in the DFT code, 2 runs (65 atoms): 13 to 20 s each on 16 vCPUs (AMD EPYC).", "HSE06 single point, in the DFT code, 2 runs (65 atoms): 90 to 151 s each on 16 vCPUs (AMD EPYC).", "RPA+ single point on r²SCAN's orbitals, in the DFT code, 2 runs (65 atoms): 1,030 to 1,285 s each on 32 vCPUs (AMD EPYC).", "RPA+ single point on HSE06's orbitals, in the DFT code, 2 runs (65 atoms): 1,346 to 1,423 s each on 32 vCPUs (AMD EPYC).", "CCSD(T) within RPA+ single point on HSE06's orbitals, in the DFT code, with no result, 2 runs (65 atoms): 2,293 to 2,413 s each on 32 vCPUs (AMD EPYC).", "CCSD(T) within RPA+ single point on HSE06's orbitals, in the DFT code, 2 runs (65 atoms): 4,363 to 4,400 s each on 60 vCPUs (Intel Xeon)."]}